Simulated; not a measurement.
{"formula": "BaAl4O7", "space_group": "C2/c", "property": "infrared spectrum", "method": {"name": "r²SCAN, from the harmonic vibrations at Γ and the Born charges", "program": "dft", "known_error": "In our tests of r²SCAN on 200 measured infrared and Raman lines of 41 crystals, half of the frequencies were within 1.6% and nine in ten within 7%, soft ones worst, but no intensity was compared with a measurement."}, "notes": ["By symmetry, the optical modes are 17Ag + 19Bg, seen in Raman spectra alone; and 16Au + 17Bu, seen in infrared spectra alone.", "Only a few kinds of bond are examined in naming a mode's motion, so it may also stretch others.", "The lines are at their harmonic, transverse frequencies. Stability away from Γ wasn't calculated. Intensities are areas, averaged over directions and for a mole of the formula as it's written. A relative one has the largest as 100, and is null where symmetry forbids the line. Brackets give the direction of the field that is absorbed. Only the main shares of the kinetic energy are given.", "The remaining notes are on the crystal's structure and ground state.", "The gap in r²SCAN is typically 20 to 30% too narrow, by our tests."], "caution": "Some of these results are doubtful; see the notes after them.", "structure": {"cell": {"a": 13.201, "b": 9.247, "c": 5.614, "beta": 104.46}, "sites": [["Ba", "4e", 0, 0.1977, 0.25], ["Al", "8f", 0.1239, 0.4351, 0.7849], ["Al", "8f", 0.1736, 0.085, 0.7943], ["O", "4e", 0, 0.4934, 0.25], ["O", "8f", 0.1246, 0.0287, 0.0413], ["O", "8f", 0.1336, 0.2582, 0.6976], ["O", "8f", 0.1878, 0.4488, 0.1092]], "relaxed_in": "r²SCAN", "starting_structure": "a guess, made by putting other elements into another crystal's structure, and relaxing or resizing it with learned potentials"}, "values": {"infrared_active_lines": 33, "strongest_line_cm-1": 742, "its_intensity_km_per_mol": 1239, "total_intensity_km_per_mol": 7610, "highest_polar_longitudinal_frequency_cm-1": 1019, "lines": [{"frequency_cm-1": 71, "symmetry": "Bg", "relative_intensity": null, "raman_active": true, "kinetic_energy": "Ba 90%"}, {"frequency_cm-1": 88, "symmetry": "Bu (⊥ b)", "relative_intensity": 6, "raman_active": false, "kinetic_energy": "Ba 55%, O 29%, Al 16%"}, {"frequency_cm-1": 92, "symmetry": "Bg", "relative_intensity": null, "raman_active": true, "kinetic_energy": "Ba 74%, O 20%"}, {"frequency_cm-1": 98, "symmetry": "Ag", "relative_intensity": null, "raman_active": true, "kinetic_energy": "Ba 86%"}, {"frequency_cm-1": 129, "symmetry": "Ag", "relative_intensity": null, "raman_active": true, "kinetic_energy": "O 55%, Al 45%"}, {"frequency_cm-1": 130, "symmetry": "Bg", "relative_intensity": null, "raman_active": true, "kinetic_energy": "O 50%, Ba 31%, Al 19%"}, {"frequency_cm-1": 133, "symmetry": "Au (∥ b)", "relative_intensity": 8, "raman_active": false, "kinetic_energy": "Ba 61%, O 22%, Al 17%"}, {"frequency_cm-1": 140, "symmetry": "Bu (⊥ b)", "relative_intensity": 11, "raman_active": false, "kinetic_energy": "Ba 54%, O 33%"}, {"frequency_cm-1": 157, "symmetry": "Ag", "relative_intensity": null, "raman_active": true, "kinetic_energy": "O 66%, Al 32%"}, {"frequency_cm-1": 158, "symmetry": "Bu (⊥ b)", "relative_intensity": 0, "raman_active": false, "kinetic_energy": "O 85%"}, {"frequency_cm-1": 177, "symmetry": "Au (∥ b)", "relative_intensity": 0, "raman_active": false, "kinetic_energy": "O 85%, Al 15%"}, {"frequency_cm-1": 179, "symmetry": "Bu (⊥ b)", "relative_intensity": 3, "raman_active": false, "kinetic_energy": "O 86%"}, {"frequency_cm-1": 186, "symmetry": "Bg", "relative_intensity": null, "raman_active": true, "kinetic_energy": "Al 51%, O 47%"}, {"frequency_cm-1": 189, "symmetry": "Ag", "relative_intensity": null, "raman_active": true, "kinetic_energy": "O 73%, Al 25%"}, {"frequency_cm-1": 204, "symmetry": "Bu (⊥ b)", "relative_intensity": 3, "raman_active": false, "kinetic_energy": "O 74%, Al 21%"}, {"frequency_cm-1": 217, "symmetry": "Ag", "relative_intensity": null, "raman_active": true, "kinetic_energy": "O 52%, Al 42%"}, {"frequency_cm-1": 231, "symmetry": "Bg", "relative_intensity": null, "raman_active": true, "kinetic_energy": "O 76%, Al 23%"}, {"frequency_cm-1": 239, "symmetry": "Bg", "relative_intensity": null, "raman_active": true, "kinetic_energy": "O 64%, Al 35%"}, {"frequency_cm-1": 250, "symmetry": "Au (∥ b)", "relative_intensity": 0, "raman_active": false, "kinetic_energy": "O 79%, Al 21%"}, {"frequency_cm-1": 255, "symmetry": "Ag", "relative_intensity": null, "raman_active": true, "kinetic_energy": "O 56%, Al 41%"}, {"frequency_cm-1": 265, "symmetry": "Ag", "relative_intensity": null, "raman_active": true, "kinetic_energy": "O 75%, Al 24%"}, {"frequency_cm-1": 271, "symmetry": "Bu (⊥ b)", "relative_intensity": 13, "raman_active": false, "kinetic_energy": "O 51%, Al 48%"}, {"frequency_cm-1": 301, "symmetry": "Au (∥ b)", "relative_intensity": 4, "raman_active": false, "kinetic_energy": "O 79%, Al 21%"}, {"frequency_cm-1": 305, "symmetry": "Bu (⊥ b)", "relative_intensity": 8, "raman_active": false, "kinetic_energy": "O 53%, Al 46%"}, {"frequency_cm-1": 308, "symmetry": "Bg", "relative_intensity": null, "raman_active": true, "kinetic_energy": "O 65%, Al 35%"}, {"frequency_cm-1": 311, "symmetry": "Au (∥ b)", "relative_intensity": 2, "raman_active": false, "kinetic_energy": "O 84%, Al 15%"}, {"frequency_cm-1": 332, "symmetry": "Ag", "relative_intensity": null, "raman_active": true, "kinetic_energy": "O 83%, Al 16%"}, {"frequency_cm-1": 333, "symmetry": "Au (∥ b)", "relative_intensity": 0, "raman_active": false, "kinetic_energy": "O 54%, Al 46%"}, {"frequency_cm-1": 341, "symmetry": "Bg", "relative_intensity": null, "raman_active": true, "kinetic_energy": "O 75%, Al 25%"}, {"frequency_cm-1": 355, "symmetry": "Bu (⊥ b)", "relative_intensity": 8, "raman_active": false, "kinetic_energy": "O 74%, Al 25%"}, {"frequency_cm-1": 366, "symmetry": "Bu (⊥ b)", "relative_intensity": 36, "raman_active": false, "kinetic_energy": "O 68%, Al 32%"}, {"frequency_cm-1": 374, "symmetry": "Bg", "relative_intensity": null, "raman_active": true, "kinetic_energy": "O 67%, Al 33%"}, {"frequency_cm-1": 380, "symmetry": "Bg", "relative_intensity": null, "raman_active": true, "kinetic_energy": "O 70%, Al 30%"}, {"frequency_cm-1": 380, "symmetry": "Au (∥ b)", "relative_intensity": 0, "raman_active": false, "kinetic_energy": "O 70%, Al 30%"}, {"frequency_cm-1": 386, "symmetry": "Ag", "relative_intensity": null, "raman_active": true, "kinetic_energy": "O 69%, Al 31%"}, {"frequency_cm-1": 403, "symmetry": "Bu (⊥ b)", "relative_intensity": 7, "raman_active": false, "kinetic_energy": "Al 54%, O 46%"}, {"frequency_cm-1": 419, "symmetry": "Ag", "relative_intensity": null, "raman_active": true, "kinetic_energy": "O 67%, Al 33%"}, {"frequency_cm-1": 420, "symmetry": "Bg", "relative_intensity": null, "raman_active": true, "kinetic_energy": "O 70%, Al 30%"}, {"frequency_cm-1": 440, "symmetry": "Au (∥ b)", "relative_intensity": 30, "raman_active": false, "kinetic_energy": "O 60%, Al 40%"}, {"frequency_cm-1": 516, "symmetry": "Au (∥ b)", "relative_intensity": 15, "raman_active": false, "kinetic_energy": "Al 52%, O 48%"}, {"frequency_cm-1": 545, "symmetry": "Bu (⊥ b)", "relative_intensity": 30, "raman_active": false, "kinetic_energy": "Al 56%, O 44%"}, {"frequency_cm-1": 551, "symmetry": "Ag", "relative_intensity": null, "raman_active": true, "kinetic_energy": "O 57%, Al 43%"}, {"frequency_cm-1": 555, "symmetry": "Bg", "relative_intensity": null, "raman_active": true, "kinetic_energy": "Al 59%, O 41%"}, {"frequency_cm-1": 569, "symmetry": "Au (∥ b)", "relative_intensity": 1, "raman_active": false, "kinetic_energy": "Al 87%"}, {"frequency_cm-1": 603, "symmetry": "Bg", "relative_intensity": null, "raman_active": true, "kinetic_energy": "Al 68%, O 32%"}, {"frequency_cm-1": 614, "symmetry": "Bu (⊥ b)", "relative_intensity": 22, "raman_active": false, "kinetic_energy": "Al 77%, O 23%", "motion": "stretches Al–O"}, {"frequency_cm-1": 629, "symmetry": "Au (∥ b)", "relative_intensity": 4, "raman_active": false, "kinetic_energy": "Al 80%, O 20%", "motion": "stretches Al–O"}, {"frequency_cm-1": 639, "symmetry": "Ag", "relative_intensity": null, "raman_active": true, "kinetic_energy": "Al 82%, O 18%", "motion": "stretches Al–O"}, {"frequency_cm-1": 643, "symmetry": "Bg", "relative_intensity": null, "raman_active": true, "kinetic_energy": "Al 77%, O 23%", "motion": "stretches Al–O"}, {"frequency_cm-1": 658, "symmetry": "Ag", "relative_intensity": null, "raman_active": true, "kinetic_energy": "Al 72%, O 28%", "motion": "stretches Al–O"}, {"frequency_cm-1": 667, "symmetry": "Au (∥ b)", "relative_intensity": 3, "raman_active": false, "kinetic_energy": "Al 55%, O 45%", "motion": "stretches Al–O"}, {"frequency_cm-1": 679, "symmetry": "Bu (⊥ b)", "relative_intensity": 72, "raman_active": false, "kinetic_energy": "O 73%, Al 27%", "motion": "stretches Al–O"}, {"frequency_cm-1": 679, "symmetry": "Ag", "relative_intensity": null, "raman_active": true, "kinetic_energy": "O 74%, Al 26%", "motion": "stretches Al–O"}, {"frequency_cm-1": 704, "symmetry": "Bg", "relative_intensity": null, "raman_active": true, "kinetic_energy": "O 81%, Al 18%", "motion": "stretches Al–O"}, {"frequency_cm-1": 718, "symmetry": "Au (∥ b)", "relative_intensity": 3, "raman_active": false, "kinetic_energy": "O 76%, Al 24%", "motion": "stretches Al–O"}, {"frequency_cm-1": 727, "symmetry": "Au (∥ b)", "relative_intensity": 21, "raman_active": false, "kinetic_energy": "O 73%, Al 27%", "motion": "stretches Al–O"}, {"frequency_cm-1": 738, "symmetry": "Bg", "relative_intensity": null, "raman_active": true, "kinetic_energy": "O 75%, Al 25%", "motion": "stretches Al–O"}, {"frequency_cm-1": 742, "symmetry": "Bu (⊥ b)", "relative_intensity": 100, "raman_active": false, "kinetic_energy": "O 74%, Al 26%", "motion": "stretches Al–O"}, {"frequency_cm-1": 773, "symmetry": "Ag", "relative_intensity": null, "raman_active": true, "kinetic_energy": "O 70%, Al 30%", "motion": "stretches Al–O"}, {"frequency_cm-1": 831, "symmetry": "Ag", "relative_intensity": null, "raman_active": true, "kinetic_energy": "O 72%, Al 28%", "motion": "stretches Al–O"}, {"frequency_cm-1": 831, "symmetry": "Bu (⊥ b)", "relative_intensity": 68, "raman_active": false, "kinetic_energy": "O 72%, Al 28%", "motion": "stretches Al–O"}, {"frequency_cm-1": 869, "symmetry": "Au (∥ b)", "relative_intensity": 26, "raman_active": false, "kinetic_energy": "O 82%, Al 18%", "motion": "stretches Al–O"}, {"frequency_cm-1": 869, "symmetry": "Bg", "relative_intensity": null, "raman_active": true, "kinetic_energy": "O 82%, Al 18%", "motion": "stretches Al–O"}, {"frequency_cm-1": 893, "symmetry": "Bg", "relative_intensity": null, "raman_active": true, "kinetic_energy": "O 79%, Al 21%", "motion": "stretches Al–O"}, {"frequency_cm-1": 928, "symmetry": "Bu (⊥ b)", "relative_intensity": 24, "raman_active": false, "kinetic_energy": "O 75%, Al 25%", "motion": "stretches Al–O"}, {"frequency_cm-1": 932, "symmetry": "Au (∥ b)", "relative_intensity": 84, "raman_active": false, "kinetic_energy": "O 80%, Al 20%", "motion": "stretches Al–O"}, {"frequency_cm-1": 935, "symmetry": "Bg", "relative_intensity": null, "raman_active": true, "kinetic_energy": "O 76%, Al 24%", "motion": "stretches Al–O"}, {"frequency_cm-1": 961, "symmetry": "Ag", "relative_intensity": null, "raman_active": true, "kinetic_energy": "O 76%, Al 24%", "motion": "stretches Al–O"}, {"frequency_cm-1": 979, "symmetry": "Bu (⊥ b)", "relative_intensity": 0, "raman_active": false, "kinetic_energy": "O 77%, Al 23%", "motion": "stretches Al–O"}]}, "ground_state": {"method": "r²SCAN", "program": "dft", "energy_above_hull_meV_per_atom": 17, "magnetic_order": "none"}, "notes_on_the_results": {"notes": ["The second strongest line, at 932 cm⁻¹, is 84% as strong as the strongest, so a small error could make them change places.", "The Born charges, as means over directions and each element's atoms, are 2.59 for Ba, 2.58 for Al and −1.85 for O. A line's dipole needn't follow from the mean Born charges, since their principal values run from −2.44 to −1.23 for O."]}, "run_times": {"this_property": ["r²SCAN DFPT Γ-point phonons, permittivity and Born charges with their ground state (24 atoms, 32 k-points, further k-points of its own for the field's response): 46 s on 16 vCPUs (AMD EPYC)."]}}